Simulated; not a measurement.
{"property": "local vibrational modes of a defect", "host": "zinc-blende GaSb", "formula": "GaSb", "defect": "a vacancy of Sb paired with an interstitial H", "symbol": "v_Sb–H_i", "charge": "+2", "space_group_of_the_host": "F-43m", "series": ["Local modes of an interstitial H paired with another defect, in zinc-blende GaSb", "Local modes of v_Sb–H_i in zinc-blende GaSb, by charge", "Local modes of v_Sb–H_i(+2) across hosts"], "method": "Every value is calculated by DFT, and not measured, in the plane-wave PAW program VASP 6.6.1, and is in the meta-GGA r²SCAN unless it's under another method's name. The cell has 64 sites, on the lattice of r²SCAN in our DFT code, with a shifted 2×2×2 k-mesh, a cutoff of 500 eV and the PAW files Ga_d_GW, H_GW and Sb_GW. Its charge has a uniform background, and its forces no correction for that. Each run began with a rough one in PBEsol, from neutral atoms, whose mismatch in charge can set off a BRMIX warning there. The form and spin that it starts from were the lowest at this charge in HSE06, in a search of many sites, shapes and spins in our DFT code, on an earlier build, in which this charge is stable for some Fermi levels. That leaves out states whose carrier spreads into the host's bands. Such a search misses a lower form in about 4% of cases. r²SCAN relaxed that start, and moved the light atom (H#1) by ±0.02 Å along three axes. The other force constants began as the perfect supercell's in r²SCAN, with guessed springs for new bonds. Those that a local mode needs were then calculated, by further moves along it, until at least 95% of it lay along calculated moves. That analysis is by our own code. To compare methods, r²SCAN, the screened hybrid HSE06 and the GGAs PBEsol and RPBE were each set to relax the defect in a cell of 64 sites with one k-point, and to move it there along the highest of those modes, up to three (only the highest of a degenerate set), allowing for a small change in their shape. All keep that one lattice. Each method's own would change its values. A stretch's anharmonic levels solve Schrödinger's equation on r²SCAN's curve along that mode alone. That leaves out its coupling to bends, rotation and the neighbours' own motion, which matters most for H between two atoms or in a strong hydrogen bond. There is no dispersion term, spin–orbit coupling, temperature or zero-point expansion of the lattice.", "lab_check": "For modes of H, r²SCAN passed a check against 43 measured lines, mostly stretches, in Si, Ge, III–V and II–VI compounds and oxides. Taking the anharmonic fundamental where one is given, it was 3.3% off on average and 12% at worst, and its changes between defects in one host were 15% off, with the right sign in all 61 that were over 3%. Ten of those stretches have only a harmonic value, which was 5% too high on average. With the same anharmonic shifts, HSE06 was about 4% off (mostly too high), PBEsol 6% (mostly too low) and RPBE 3%. Over both H and heavier atoms, 45 isotope shifts were 4.6% off. Most of the measured lines were read in abstracts, reviews and tables, and no mode in a gap of the host's bands was among them.", "known_error": "No larger cell was tried in this host. In silicon, a cell of this size with this k-mesh mostly gave wavenumbers up to 3% lower than one of 216 sites, and another structure for H beside Pt or Ag. Harder PAW files at 950 eV changed 115 defects' modes by 0.5% on average and 7% at most. Moving every atom changed three defects' by at most 0.2%. A mode near a band's edge can count as local in one cell and not in another, and one can be missed if it's weakly localised, above all in a gap, or if it lies mostly on a displaced neighbour. Under 1,000 cm⁻¹ HSE06's values, which come from its forces, are now and then rough. ", "definitions": "A local mode here lies outside the perfect crystal's phonon bands (over 1% above their top, or in a gap and 2.5% clear of them), and has at least 30% of its kinetic energy on the light atoms and their neighbours. The defect's other atoms may have modes of their own, which are given apart, and only where they were calculated and lie over 2% above the bands. The point group is that of the atoms within about 3 Å of the defect, to 0.05 Å. Modes that it makes degenerate are given as one, at their mean, since the cell's shape and its k-points can split them, and can lower the point group too. Wavenumbers are harmonic unless they're called anharmonic, and are for each element's commonest isotope. Whether a mode shows in infrared absorption or Raman scattering isn't calculated. A light atom's force constants and own wavenumbers are with every other atom held, along its three principal axes, and aren't lines of a spectrum. Its quartiles are those of the wavenumbers among which its kinetic energy along that axis is shared once all atoms move. Inside the host's bands these are rough, since they rest mostly on the perfect crystal's force constants, and are no sharp lines. A small v is a vacancy.", "structure_in_r²SCAN": {"shape": "One H lies between the sites, with 1 Ga at 1.59 Å. A 4-fold site of Sb is empty, 0.93 Å from the H.", "point_group": "C3v", "atoms_Å": {"H#1": "0.000 0.000 0.000", "Ga#2": "-0.917 0.917 0.917"}, "largest_force_left_eV/Å": 0.009}, "electrons_in_r²SCAN": {"net_spin_μB": 0, "least_gap_within_one_spin_at_the_k_point_eV": 0.78, "energies_of_other_net_spins_above_it_unrelaxed_with_64_sites_and_one_k_point_eV": {"2 μB": 0.97}}, "top_of_the_host's_phonon_bands_in_r²SCAN": "232 cm⁻¹, from the force constants of a perfect cell of 216 sites. Those lack the long-range field of the longest longitudinal optical waves, which may lie higher, or in a gap. Without that field a gap among the optical bands can also close, and a mode in it then isn't listed.", "local_modes": [{"r²SCAN_wavenumber_cm⁻¹": 1740, "degeneracy": 1, "lies": "650% above the host's phonon bands", "motion": "It mainly stretches Ga#2–H#1.", "shares_of_its_kinetic_energy": {"H#1": 0.99}, "moves_for_a_longest_of_1": {"H#1": "0.58 -0.58 -0.58"}, "changes_of_bonds_with_those_moves": {"H#1–Ga#2": 1.01}, "direction_of_H#1's_move": "0° from a ⟨111⟩ direction", "isotopes_in_r²SCAN": [{"change": "D in place of H at H#1", "wavenumber_cm⁻¹": 1239, "shift_cm⁻¹": -500.8, "ratio_of_H's_to_D's": 1.404}], "anharmonic_in_r²SCAN": {"fundamental_cm⁻¹": 1654, "change_from_the_harmonic_%": -5.0, "first_overtone_cm⁻¹": 3218, "fundamental_with_D_cm⁻¹": 1196, "ratio_of_H's_to_D's": 1.383, "change_in_Ga#2–H#1_in_Å_and_energy_in_eV": ["-0.356 1.295", "-0.178 0.236", "0.000 0.000", "0.178 0.133", "0.356 0.405", "0.533 0.705", "0.711 0.980"]}, "by_method_with_64_sites_and_one_k_point_cm⁻¹": {"r²SCAN": 1731, "HSE06": 1732, "PBEsol": 1683, "RPBE": 1637}, "methods'_range_as_%_of_their_mean": 5.6}, {"r²SCAN_wavenumber_cm⁻¹": 492, "degeneracy": 2, "split_in_this_cell_into_cm⁻¹": [497, 488], "lies": "112% above the host's phonon bands", "motion": "H#1 moves across its bond to Ga#2: a bend, or wag.", "shares_of_its_kinetic_energy": {"H#1": 0.98}, "isotopes_in_r²SCAN": [{"change": "D in place of H at H#1", "wavenumber_cm⁻¹": 352, "shift_cm⁻¹": -140.4, "ratio_of_H's_to_D's": 1.399}], "by_method_with_64_sites_and_one_k_point_cm⁻¹": {"r²SCAN": 485, "HSE06": 491, "PBEsol": 438, "RPBE": 437}, "methods'_range_as_%_of_their_mean": 11.8}], "light_atoms_in_r²SCAN": [{"atom": "H#1", "neighbours_Å": {"Ga#2": 1.588}, "principal_axes": [{"axis": "-0.58 0.58 0.58", "force_constant_eV/Å²": 11.1, "own_wavenumber_cm⁻¹": 1728, "quartiles_cm⁻¹": [1740, 1740, 1740]}, {"axis": "-0.56 -0.80 0.24", "force_constant_eV/Å²": 0.9, "own_wavenumber_cm⁻¹": 493, "quartiles_cm⁻¹": [500, 500, 500]}, {"axis": "0.60 -0.18 0.78", "force_constant_eV/Å²": 0.87, "own_wavenumber_cm⁻¹": 484, "quartiles_cm⁻¹": [490, 490, 490]}], "harmonic_zero_point_energy_saved_by_D_meV": 49}], "bonds_by_method_with_64_sites_and_one_k_point_Å": {"H#1–Ga#2": {"r²SCAN": 1.591, "HSE06": 1.591, "PBEsol": 1.597, "RPBE": 1.607}}, "host_crystal": {"primitive_cell_Å": ["3.0663 -3.0663 0.0000", "-3.0662 0.0000 -3.0659", "3.0663 3.0663 0.0000"], "supercell_matrices": {"64 sites": [[2, 4, 2], [2, 0, 2], [2, 0, -2]]}}, "run_times": ["r²SCAN relaxation, force constants and local modes, in VASP, in the small cell, on a 2×2×2 k-mesh (64 atoms): 6,010 s on 32 vCPUs (AMD EPYC).", "r²SCAN relaxation and displacements, in VASP, in the small cell (64 atoms): 1,352 s on 16 vCPUs (AMD EPYC).", "HSE06 relaxation and displacements, in VASP, in the small cell (64 atoms): 2,869 s on 32 vCPUs (AMD EPYC).", "PBEsol relaxation and displacements, in VASP, in the small cell (64 atoms): 866 s on 16 vCPUs (AMD EPYC).", "RPBE relaxation and displacements, in VASP, in the small cell (64 atoms): 365 s on 16 vCPUs (Intel Xeon).", "r²SCAN single point at another spin, in VASP, in the small cell (64 atoms): 209 s on 32 vCPUs (AMD EPYC)."]}